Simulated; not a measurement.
{"material": "Pm-3m TmIn₃(110) on Fd-3m Bi₂Sn₂O₇(110)", "family": "metals on semiconductors and insulators", "design": {"substrate": "Bi2Sn2O7", "film": "TmIn3", "fit": 1}, "method": "One abrupt interface between two stoichiometric slabs in vacuum, at 0 K, with the film strained to the substrate. Indices are on the axes of each space group's standard setting. Each crystal was relaxed beforehand in r²SCAN+rVV10 in VASP. The learned potential PET-MAD ranked its faces and endings, and with D3 chose the arrangement, and but for magnetic metals and some other magnets set the film's thinning and inner displacements and each slab's far face, which DFT holds as they are. r²SCAN+rVV10 in our DFT code (PAW, 480 eV, dipole correction) relaxed up to 6 Å on each side of the interface, and the same atoms of each slab alone, for up to three pairs of endings. The values are those of the pair with the highest work of separation less the cost of its two cuts, which is the potential's less what the bare slabs gain in DFT. Band edges are those of the unstrained bulk crystals in HSE06, plus any spin–orbit shift, lined up by the atoms' potentials in each slab's middle, and followed to the interface along any field there. The spin–orbit shifts of Bi₂Sn₂O₇ are HSE06's own, on that build. They're how far the whole zone's edges move, against the mean potential, when the coupling is turned on.", "check_against_measurements": {"summary": "The barriers were compared with published measurements on 249 pairs, whatever face was measured and with a pair's two barriers related by its measured gap, and were 0.45 eV off for electrons and 0.53 for holes (root mean square), with the largest misses on wide gaps. Their differences between two substrates under one metal beat predicting none, though for electrons only narrowly without the gaps of over 5 eV, but those between two metals on one substrate didn't: they were 0.44 eV off against 0.38, though 70% of those measured at 0.2 eV or more had the right sign. The works were compared with those of 62 pairs, mostly from liquid drops on ceramics or glass and then raised by 28% (the median by which the solid metals' calculated surface energies exceed their liquids' measured surface tensions), and were 0.76 J/m² too high on average, most of all on nitrides, SiC and diamond, and their differences were worse than predicting none (1.04 against 0.54 J/m²). The dipole is unchecked. Where two metals' barriers were calculated to differ by 0.65 eV or more, the measured difference was typically a third of that, so a ranking of metals is the calculation's, and may not hold in real contacts. The 25 electron barriers that were calculated at 0.6 eV or less, with 1.5 eV or more for holes, were 0.5 eV too low on average. About a fifth of the library was added after this comparison: most of its magnets, ordered alloys and semimetals, every crystal of over 24 atoms, and those with Pr, Nd or a noble gas. Eleven electron barriers with those metals, seven of them Cr's, were then 0.77 eV off, or 0.43 without Cr on BN, which was 2.2 eV too low. Three more were stopped unfinished.", "properties": {"electron barrier": {"bar": "missed, with an error in a change of substrate of 0.63 eV, against a bar of 0.40 and 1.31 for predicting no change", "least_change_taken_as_resolved": "0.65 eV"}, "hole barrier": {"bar": "missed, with an error in a change of substrate of 0.80 eV, against a bar of 0.40 and 1.71 for predicting no change", "least_change_taken_as_resolved": "0.8 eV"}}, "failed": {"a barrier's change between two metals on one substrate": "an error of 0.44 eV, against a bar of 0.40 and 0.38 for predicting no change", "work of separation": "an error in a change of 1.04 J/m², against a bar of 0.45 and 0.54 for predicting no change"}}, "known_limit": "Against measurements of liquid metals on crystals with a gap, this method's works of separation did worse than predicting no change. They are those of ideal, clean faces, and can be many times the measured ones, above all on diamond, SiC and nitrides. Where our DFT code holds a lanthanide's 4f shell in the core, it uses pslibrary's PAW files with an added f projector. That projector was set by agreement with VASP, so a repeat in VASP isn't wholly independent. Our DFT code often warns that a k-mesh, which is shifted off Γ, lacks the crystal's symmetry. For 107 bulk crystals with that warning, the HSE06 gaps were within 0.1 eV of VASP's. Its effect on the slabs is untested.", "warnings": ["The 4f electrons of Tm are held in the core, as for a trivalent atom, by pslibrary's PAW files with an added f projector that was set by agreement with VASP.", "Nothing tests how far the two crystals would react in time, or whether this interface could be grown. Other faces, endings or oxygen contents can give very different values."], "caution": "Some of these results are doubtful; see the notes after them.", "substrate": {"formula": "Bi2Sn2O7", "space_group": "Fd-3m", "lattice_lengths_A": [10.61, 10.61, 10.61], "face": "(110)", "cells_in_the_ending": 1, "outer_planes_before_relaxing": "O₂, BiSn at 0.3 Å, O₂ at 0.7 Å, Bi₂Sn₂O₆ at 2.2 Å (the cut goes through a plane of O₄, and leaves it partly filled, with O₂)", "on_the_relaxed_bare_face": "each element's outermost atom lies at a depth of 0.0 Å for O, 0.4 Å for Bi and 0.6 Å for Sn", "hse06_gap_eV": 3.37, "r2scan_rvv10_gap_without_spin_orbit_coupling_eV": 3.09, "spin_orbit_coupling_included": true, "bare_ionisation_energy_eV": 7.22, "bare_electron_affinity_eV": 3.85}, "film": {"formula": "TmIn3", "space_group": "Pm-3m", "lattice_lengths_A": [4.554, 4.554, 4.554], "face": "(110)", "cells_in_the_ending": 1, "outer_planes_before_relaxing": "TmIn, In₂ at 1.6 Å", "on_the_relaxed_bare_face": "each element's outermost atom lies at a depth of 0.0 Å for In and 0.3 Å for Tm", "note": "The lattice lengths are the unstrained crystal's, and the bare levels the strained film's.", "bare_work_function_eV": 3.5}, "fit": "3 cells of TmIn₃(110) on 1 of Bi₂Sn₂O₇(110), with [1-11] along [1-10], in 79.6 Å² and 158 atoms; the film is strained by −4.9% and −4.9% in the plane and +4.9% along its normal", "values": {"electron_barrier_eV": 0.29, "hole_barrier_eV": 3.08, "work_of_separation_J_per_m2": 2.2, "shortest_distance_across_A": 2.02, "interface_dipole_eV": -0.64}, "standard_errors": {}, "definitions": {"electron_barrier_eV": "The substrate's conduction edge less the Fermi level.", "hole_barrier_eV": "The Fermi level less the substrate's valence edge.", "work_of_separation_J_per_m2": "The energy to part the interface into two relaxed slabs, with the film still strained.", "shortest_distance_across_A": "The shortest distance between an atom of the substrate and one of the film.", "interface_dipole_eV": "How far joining raises the film's levels against the substrate's, from where a common vacuum level puts them."}, "search": ["the learned potential PET-MAD, with D3's dispersion, relaxed 32 placings of 2 pairs of endings, and has a work of separation of 1.96 J/m² for this one", "Bi₂Sn₂O₇ ends, before relaxing and in one cell of its face, in O₂, BiSn at 0.3 Å, O₂ at 0.7 Å, Bi₂Sn₂O₆ at 2.2 Å (the cut goes through a plane of O₄, and leaves it partly filled, with O₂)", "TmIn₃ ends, before relaxing and in one cell of its face, in TmIn, In₂ at 1.6 Å", "the potential has no spin, and was given Y in place of Tm"], "other_endings": ["in the same DFT with TmIn₃ ending in In₂, TmIn at 1.6 Å, which ranks 1.48 J/m² behind: electron barrier 0.38 eV, hole barrier 2.99 eV, dipole −0.13 eV and work of separation 0.72 J/m², with a bare work function of 4.10 eV for TmIn₃ and In–O nearest across (its joined cell's furthest atom, of In, moved 1.48 Å; less sure, for a rearranged joined cell)"], "bonding": "shortest distance across 2.02 Å (Tm–O, the film's atom first); contacts within 1.17 times their covalent radii and 0.7 Å of both atoms' shortest: Tm–O 8.8 per nm² at 2.02–2.21 Å, In–Bi 2.5 per nm² at 2.92–2.94 Å, In–Sn 1.3 per nm² at 3.15 Å", "structure": {"cell_A": [[7.503, 0.0, 0.0], [0.0, 10.61, 0.0], [0.0, 0.0, 48.0]], "symbols": "O O Bi Sn O O Bi Bi Sn Sn O O O O O O O O O O Bi Bi Sn Sn O O O O Bi Bi Sn Sn O O O O O O O O O O Bi Bi Sn Sn O O O O Bi Bi Sn Sn O O O O O O O O O O Bi Bi Sn Sn O O O O Bi Bi Sn Sn O O O O O O O O O O Bi Bi Sn Sn O O O O Bi Bi Sn Sn O O O O O O O O Bi Sn O O In In Tm In In In Tm In In In Tm In In In Tm In In In Tm In In In Tm In In In Tm In In In Tm In In In Tm In In In Tm In In In Tm In In In Tm In", "substrate_atoms": 110, "positions_from_the_learned_potential_A": [[5.67, 8.4, 7.28], [1.16, 7.92, 7.21], [3.98, 9.72, 7.6], [7.35, 9.35, 7.77], [1.33, 0.12, 7.96], [5.92, 0.25, 8.03], [1.62, 6.99, 9.04], [5.4, 6.33, 9.71], [1.73, 1.24, 9.57], [5.66, 1.37, 9.68], [3.43, 8.52, 9.27], [7.38, 5.56, 9.64], [7.47, 2.26, 9.59], [3.71, 0.93, 9.16], [0.13, 8.5, 9.6], [4.08, 4.67, 9.49], [1.6, 10.59, 11.14], [2.17, 2.69, 10.97], [5.25, 2.57, 11.21], [5.96, 10.57, 11.07], [0.25, 4.08, 11.3], [3.64, 9.12, 11.51], [7.49, 9.26, 11.49], [3.76, 3.96, 11.37], [5.96, 7.95, 11.79], [5.23, 5.38, 11.75], [2.2, 5.23, 11.82], [1.6, 8.02, 11.83], [5.63, 1.33, 13.31], [1.88, 1.33, 13.31], [5.63, 6.63, 13.31], [1.88, 6.63, 13.31], [0.0, 2.65, 13.31], [3.75, 0.0, 13.31], [3.75, 7.49, 13.31], [0.0, 5.77, 13.31], [3.75, 3.12, 13.31], [0.0, 10.15, 13.31], [5.3, 5.31, 14.86], [5.95, 7.96, 14.86], [1.55, 7.96, 14.86], [2.2, 5.31, 14.86], [3.75, 9.28, 15.19], [0.0, 3.98, 15.19], [3.75, 3.98, 15.19], [0.0, 9.28, 15.19], [2.2, 2.65, 15.52], [1.55, 0.0, 15.52], [5.95, 0.0, 15.52], [5.3, 2.65, 15.52], [1.88, 6.63, 17.06], [5.63, 6.63, 17.06], [1.88, 1.33, 17.06], [5.63, 1.33, 17.06], [3.75, 7.96, 17.06], [0.0, 5.31, 17.06], [0.0, 2.19, 17.06], [3.75, 0.46, 17.06], [0.0, 8.42, 17.06], [3.75, 4.84, 17.06], [1.55, 0.0, 18.61], [2.2, 2.65, 18.61], [5.3, 2.65, 18.61], [5.95, 0.0, 18.61], [0.0, 3.98, 18.94], [3.75, 9.28, 18.94], [0.0, 9.28, 18.94], [3.75, 3.98, 18.94], [5.95, 7.96, 19.27], [5.3, 5.31, 19.27], [2.2, 5.31, 19.27], [1.55, 7.96, 19.27], [5.85, 1.1, 20.66], [2.09, 1.53, 20.7], [5.6, 6.63, 20.81], [1.83, 6.63, 20.76], [0.12, 2.54, 20.75], [3.87, 10.48, 20.94], [3.72, 7.47, 20.89], [7.47, 5.81, 20.82], [3.69, 3.17, 20.84], [7.4, 10.05, 20.88], [5.21, 5.24, 22.32], [5.88, 7.93, 22.46], [1.45, 7.96, 22.28], [2.2, 5.32, 22.33], [3.74, 9.17, 22.74], [7.2, 4.0, 22.75], [3.66, 3.98, 22.77], [7.46, 9.23, 22.83], [2.38, 2.43, 22.88], [1.55, 10.28, 23.6], [5.88, 10.53, 23.11], [5.25, 2.92, 23.44], [1.89, 6.53, 24.25], [5.62, 6.79, 24.63], [1.92, 1.41, 24.49], [5.76, 1.32, 24.53], [4.19, 8.42, 24.99], [0.08, 5.42, 24.34], [0.06, 2.19, 24.23], [3.82, 0.79, 24.94], [7.35, 8.16, 24.76], [3.08, 4.59, 24.77], [1.76, 2.16, 26.4], [6.47, 0.55, 26.21], [4.13, 9.77, 26.86], [0.26, 8.0, 26.87], [6.01, 6.88, 26.87], [1.5, 6.34, 26.58], [2.23, 0.55, 40.78], [4.82, 9.33, 40.79], [2.27, 8.47, 38.92], [7.27, 10.24, 39.17], [4.8, 9.34, 37.34], [2.24, 0.54, 37.35], [7.28, 10.24, 35.59], [2.27, 8.48, 35.59], [2.25, 0.52, 33.89], [4.79, 9.33, 33.89], [2.34, 8.48, 32.19], [7.29, 10.23, 32.18], [5.05, 9.59, 30.22], [2.26, 0.63, 30.5], [0.43, 0.98, 27.6], [2.3, 8.73, 28.98], [4.73, 4.08, 40.78], [7.32, 2.26, 40.79], [4.78, 1.4, 38.92], [2.27, 3.17, 39.17], [7.3, 2.27, 37.34], [4.74, 4.08, 37.35], [2.27, 3.17, 35.59], [4.77, 1.4, 35.59], [4.76, 4.09, 33.9], [7.28, 2.3, 33.91], [4.75, 1.4, 32.33], [2.27, 3.27, 32.15], [7.29, 2.17, 30.57], [4.58, 4.03, 30.4], [2.2, 4.32, 26.72], [4.51, 1.61, 28.71], [7.23, 7.62, 40.78], [2.32, 5.79, 40.79], [7.28, 4.94, 38.92], [4.77, 6.71, 39.17], [2.3, 5.8, 37.34], [7.24, 7.61, 37.35], [4.78, 6.71, 35.59], [7.28, 4.94, 35.59], [7.27, 7.59, 33.84], [2.26, 5.83, 33.88], [7.22, 4.94, 32.19], [4.71, 6.67, 32.05], [2.0, 5.59, 29.96], [7.31, 7.64, 30.5], [4.92, 6.75, 28.7], [6.84, 4.16, 28.48]], "relaxed_positions_A": [[5.67, 8.4, 7.28], [1.16, 7.92, 7.21], [3.98, 9.72, 7.6], [7.35, 9.35, 7.77], [1.33, 0.12, 7.96], [5.92, 0.25, 8.03], [1.62, 6.99, 9.04], [5.4, 6.33, 9.71], [1.73, 1.24, 9.57], [5.66, 1.37, 9.68], [3.43, 8.52, 9.27], [7.38, 5.56, 9.64], [7.47, 2.26, 9.59], [3.71, 0.93, 9.16], [0.13, 8.5, 9.6], [4.08, 4.67, 9.49], [1.6, 10.59, 11.14], [2.17, 2.69, 10.97], [5.25, 2.57, 11.21], [5.96, 10.57, 11.07], [0.25, 4.08, 11.3], [3.64, 9.12, 11.51], [7.49, 9.26, 11.49], [3.76, 3.96, 11.37], [5.96, 7.95, 11.79], [5.23, 5.38, 11.75], [2.2, 5.23, 11.82], [1.6, 8.02, 11.83], [5.63, 1.33, 13.31], [1.88, 1.33, 13.31], [5.63, 6.63, 13.31], [1.88, 6.63, 13.31], [0.0, 2.65, 13.31], [3.75, 0.0, 13.31], [3.75, 7.49, 13.31], [0.0, 5.77, 13.31], [3.75, 3.12, 13.31], [0.0, 10.15, 13.31], [5.3, 5.31, 14.86], [5.95, 7.96, 14.86], [1.55, 7.96, 14.86], [2.2, 5.31, 14.86], [3.75, 9.28, 15.19], [0.0, 3.98, 15.19], [3.75, 3.98, 15.19], [0.0, 9.28, 15.19], [2.2, 2.65, 15.52], [1.55, 0.0, 15.52], [5.95, 0.0, 15.52], [5.3, 2.65, 15.52], [1.88, 6.63, 17.06], [5.63, 6.63, 17.06], [1.88, 1.33, 17.06], [5.63, 1.33, 17.06], [3.75, 7.96, 17.06], [0.0, 5.31, 17.06], [0.0, 2.19, 17.06], [3.75, 0.46, 17.06], [0.0, 8.42, 17.06], [3.75, 4.84, 17.06], [1.55, 0.0, 18.61], [2.2, 2.65, 18.61], [5.3, 2.65, 18.61], [5.95, 0.0, 18.61], [0.0, 3.98, 18.94], [3.75, 9.28, 18.94], [0.0, 9.28, 18.94], [3.75, 3.98, 18.94], [5.95, 7.96, 19.27], [5.3, 5.31, 19.27], [2.2, 5.31, 19.27], [1.55, 7.96, 19.27], [5.85, 1.11, 20.68], [2.11, 1.58, 20.77], [5.6, 6.61, 20.81], [1.83, 6.62, 20.77], [0.19, 2.6, 20.74], [3.97, 10.57, 20.79], [3.73, 7.5, 20.81], [7.47, 5.79, 20.7], [3.66, 3.2, 20.87], [7.36, 10.09, 20.87], [5.19, 5.29, 22.34], [5.89, 7.94, 22.36], [1.4, 7.98, 22.22], [2.2, 5.36, 22.33], [3.88, 9.19, 22.72], [7.32, 3.84, 22.88], [3.67, 4.06, 22.84], [7.43, 9.21, 22.8], [2.27, 2.59, 22.98], [1.53, 10.24, 23.47], [5.85, 10.49, 23.11], [5.24, 2.97, 23.55], [1.93, 6.7, 24.26], [5.64, 6.55, 24.62], [1.89, 1.3, 24.47], [5.66, 1.27, 24.57], [3.91, 7.78, 24.46], [0.32, 4.85, 24.73], [-0.0, 1.93, 23.98], [3.77, 0.65, 24.67], [7.18, 8.17, 24.7], [3.22, 4.84, 24.8], [1.65, 2.23, 26.27], [6.39, 0.81, 26.33], [3.39, 9.69, 27.05], [0.07, 8.16, 26.85], [5.82, 6.9, 26.84], [1.41, 6.6, 26.55], [1.97, 0.28, 40.81], [4.56, 9.07, 40.82], [2.01, 8.21, 38.95], [7.01, 9.98, 39.2], [4.54, 9.08, 37.37], [1.98, 0.28, 37.38], [7.02, 9.98, 35.62], [2.01, 8.21, 35.62], [2.03, 0.28, 33.95], [4.52, 9.07, 33.93], [1.99, 8.15, 32.37], [7.01, 9.98, 32.33], [4.65, 9.16, 30.66], [1.95, 0.32, 30.69], [0.53, 0.94, 27.49], [2.07, 8.35, 29.28], [4.47, 3.82, 40.81], [7.06, 1.99, 40.82], [4.51, 1.14, 38.95], [2.01, 2.91, 39.2], [7.04, 2.0, 37.37], [4.48, 3.81, 37.38], [2.01, 2.91, 35.62], [4.51, 1.14, 35.62], [4.53, 3.82, 33.96], [7.04, 2.05, 33.92], [4.5, 1.22, 32.31], [2.04, 3.02, 32.1], [7.0, 1.88, 30.51], [4.5, 3.82, 30.11], [1.65, 4.44, 26.29], [4.36, 1.12, 28.93], [6.97, 7.36, 40.81], [2.06, 5.53, 40.82], [7.02, 4.67, 38.95], [4.51, 6.44, 39.2], [2.04, 5.54, 37.37], [6.98, 7.35, 37.38], [4.51, 6.44, 35.62], [7.01, 4.68, 35.62], [6.98, 7.29, 33.92], [1.99, 5.52, 33.94], [6.99, 4.66, 32.17], [4.43, 6.34, 32.15], [1.96, 5.43, 30.07], [7.03, 7.34, 30.49], [4.71, 6.73, 28.56], [7.09, 4.21, 28.72]], "largest_force_eV_per_A": 0.056}, "notes_on_the_results": {"warnings": ["Bi₂Sn₂O₇'s bare levels, and so the dipole, are those of its partly filled plane, and may be far from a real surface's. So may the line-up, where the crystals hardly bond.", "The joined cell has rearranged, moving an atom of O in Bi₂Sn₂O₇ by 2.2 Å and an atom of Tm in TmIn₃ by 3.0 Å, and another search could end elsewhere.", "The crystals have begun to react or mix, and the values include that. These atoms have lost at least half of their shortest bonds to their own crystal, and are bonded to the other: 2 O of Bi₂Sn₂O₇ (from Sn to Tm), 1 Bi of Bi₂Sn₂O₇ (from O to In) and 1 Tm of TmIn₃ (from In to O).", "The comparison with measurements had no search of the whole zone, and took every spin–orbit shift from r²SCAN, so it doesn't test how the edges of Bi₂Sn₂O₇ are found here."]}, "run_times": ["structure search with the learned potential PET-MAD and D3 (158 atoms): 817 s on 16 vCPUs (AMD EPYC).", "r²SCAN+rVV10 potentials and edges of a bulk crystal in our DFT code (22 atoms): 18 s on 16 vCPUs (AMD EPYC).", "HSE06 band edges of a bulk crystal in our DFT code (22 atoms): 12 s on 60 vCPUs (AMD EPYC).", "r²SCAN+rVV10 relaxation of a slab in our DFT code, 5 runs (48 to 158 atoms): 65 to 1,351 s each on 16 vCPUs (AMD EPYC, Intel Xeon).", "r²SCAN+rVV10 single point of a slab in our DFT code, 2 runs (158 atoms): 288 to 327 s each on 60 vCPUs (Intel Xeon).", "r²SCAN+rVV10 single point of a slab in our DFT code, 3 runs (48 to 110 atoms): 30 to 153 s each on 16 vCPUs (AMD EPYC).", "HSE06 band edges of Bi₂Sn₂O₇, at listed points and over the zone, in our DFT code (22 atoms): 24 s on 16 vCPUs (AMD EPYC).", "HSE06 band edges of Bi₂Sn₂O₇ over the zone, without and with spin–orbit coupling, each started from r²SCAN, in our DFT code (22 atoms): 488 s on 16 vCPUs (Intel Xeon)."]}